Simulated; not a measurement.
{"material": "amorphous Al₃₅Si₂₅Mg₂₂La₁₈ oxide", "family": "silicate, aluminate and oxynitride glasses", "design": {"Al": 35, "Mg": 22, "Sr": 0, "La": 18, "Y": 0, "Sc": 0, "Ta": 0, "Ti": 0, "nitrogen": 0}, "nominal_atomic_percent": {"Al": 13.92, "Si": 9.94, "Mg": 8.75, "La": 7.16, "O": 60.24}, "method": "One small cell of this glass, which a learned potential quenched from the melt. r²SCAN in the DFT code relaxed the atoms without spin, in a cell whose volume the potential had set, and HSE06 was run on the result. A gap lies between a cell's highest filled and lowest empty levels at Γ, so tail and defect states count. The formation energy is from the elements' crystals and O₂ and N₂ molecules, with no correction. The quench is many orders of magnitude faster than any real melt's, and the glass has no hydrogen or pores, so a deposited film may be denser or lighter. This composition may crystallise or unmix when it is really melted.", "check_against_measurements": "None of these values has been checked against measurements.", "atoms_in_the_cell": {"Al": 12, "La": 6, "Mg": 7, "O": 50, "Si": 8}, "shows_crystalline_order": false, "formation_energy_ev_per_atom": -3.147, "r2scan_gap_ev": 4.458, "hse06_gap_ev": 5.53, "relaxation": {"converged": true, "steps": 5, "energy_change_ev": -0.061, "largest_force_left_ev_per_angstrom": 0.052}, "structure_from_the_learned_potential": {"cubic_cell_side_angstrom": 10.301, "positions_angstrom": {"Al": [[9.44, 5.398, 3.005], [7.908, 2.826, 8.169], [3.003, 2.271, 3.905], [3.801, 2.49, 8.382], [3.651, 4.343, 1.229], [6.819, 5.992, 4.663], [1.473, 4.508, 7.413], [7.61, 0.106, 6.638], [5.036, 7.376, 1.772], [5.465, 3.82, 3.216], [4.562, 7.046, 9.126], [5.725, 1.873, 5.721]], "La": [[3.599, 9.897, 6.268], [9.934, 3.296, 0.547], [9.735, 7.716, 5.744], [2.246, 7.69, 2.744], [0.93, 0.883, 8.414], [8.611, 8.254, 2.185]], "Mg": [[4.077, 10.075, 0.131], [8.228, 2.875, 3.92], [7.403, 6.006, 0.331], [10.196, 7.255, 9.022], [6.122, 9.088, 4.108], [4.641, 4.721, 6.113], [0.251, 0.566, 4.761]], "O": [[6.326, 2.701, 4.262], [9.82, 2.356, 4.946], [4.135, 1.398, 4.89], [9.495, 2.328, 8.732], [0.299, 4.656, 6.096], [7.393, 9.679, 8.223], [6.91, 2.657, 9.595], [8.067, 10.227, 0.44], [9.01, 9.901, 5.716], [8.208, 2.114, 2.02], [3.382, 5.788, 9.516], [6.689, 6.945, 1.841], [1.917, 4.413, 0.825], [2.162, 3.031, 8.059], [6.063, 10.289, 5.745], [1.222, 7.062, 0.397], [2.537, 7.774, 5.298], [5.912, 3.984, 1.458], [7.95, 4.562, 8.243], [7.349, 1.885, 6.776], [1.152, 7.376, 7.443], [0.808, 1.266, 0.717], [6.193, 6.326, 8.943], [1.768, 1.247, 3.248], [4.275, 3.099, 10.084], [8.087, 4.923, 4.034], [0.783, 5.227, 8.928], [3.61, 0.724, 8.657], [1.476, 0.2, 6.255], [9.919, 9.322, 8.93], [4.851, 2.917, 6.998], [3.835, 3.271, 2.691], [7.193, 10.069, 2.825], [2.609, 9.781, 1.401], [8.538, 6.955, 7.54], [3.844, 7.741, 7.627], [6.406, 5.741, 6.406], [4.718, 8.193, 0.159], [8.997, 5.335, 1.311], [8.395, 7.758, 10.095], [7.435, 7.624, 4.493], [2.126, 3.294, 4.985], [0.323, 9.627, 2.717], [0.27, 4.129, 3.312], [2.884, 5.455, 6.743], [5.792, 1.246, 1.092], [10.192, 6.921, 3.466], [3.86, 6.026, 1.822], [5.279, 5.206, 4.245], [4.543, 8.386, 3.13]], "Si": [[2.586, 7.066, 6.765], [5.781, 2.753, 0.376], [7.298, 5.933, 7.751], [8.371, 9.267, 9.421], [1.359, 0.359, 1.936], [1.858, 5.704, 10.102], [7.336, 0.812, 1.625], [0.551, 3.618, 4.85]]}}, "structure_relaxed_by_dft": {"cubic_cell_side_angstrom": 10.301, "positions_angstrom": {"Al": [[9.426, 5.389, 2.993], [7.924, 2.83, 8.155], [3.0, 2.284, 3.914], [3.792, 2.481, 8.378], [3.655, 4.351, 1.228], [6.802, 5.992, 4.637], [1.462, 4.503, 7.419], [7.605, 0.103, 6.645], [5.046, 7.379, 1.776], [5.477, 3.81, 3.212], [4.556, 7.063, 9.118], [5.726, 1.861, 5.709]], "La": [[3.594, 9.885, 6.242], [9.949, 3.294, 0.529], [9.729, 7.703, 5.751], [2.232, 7.68, 2.737], [0.936, 0.849, 8.419], [8.622, 8.257, 2.194]], "Mg": [[4.074, 10.069, 0.138], [8.242, 2.877, 3.933], [7.404, 6.008, 0.323], [10.203, 7.264, 9.035], [6.119, 9.106, 4.099], [4.619, 4.719, 6.105], [0.252, 0.568, 4.767]], "O": [[6.338, 2.691, 4.254], [9.836, 2.358, 4.958], [4.136, 1.397, 4.877], [9.507, 2.327, 8.715], [0.29, 4.66, 6.097], [7.384, 9.682, 8.235], [6.922, 2.653, 9.589], [8.087, 10.227, 0.446], [9.013, 9.892, 5.728], [8.223, 2.117, 2.023], [3.386, 5.798, 9.508], [6.691, 6.934, 1.842], [1.931, 4.412, 0.804], [2.158, 3.03, 8.073], [6.061, 10.288, 5.747], [1.239, 7.052, 0.411], [2.536, 7.758, 5.299], [5.93, 3.983, 1.46], [7.953, 4.57, 8.234], [7.351, 1.888, 6.767], [1.164, 7.401, 7.458], [0.766, 1.249, 0.743], [6.19, 6.331, 8.94], [1.758, 1.266, 3.262], [4.294, 3.1, 10.085], [8.065, 4.921, 4.01], [0.778, 5.238, 8.931], [3.596, 0.717, 8.672], [1.497, 0.205, 6.249], [9.911, 9.314, 8.927], [4.842, 2.91, 6.994], [3.839, 3.274, 2.693], [7.204, 10.078, 2.83], [2.606, 9.795, 1.409], [8.513, 6.964, 7.538], [3.851, 7.751, 7.617], [6.389, 5.743, 6.392], [4.702, 8.193, 0.162], [8.988, 5.314, 1.297], [8.395, 7.753, 10.106], [7.409, 7.632, 4.494], [2.135, 3.31, 5.001], [0.353, 9.614, 2.762], [0.26, 4.129, 3.319], [2.879, 5.461, 6.76], [5.802, 1.246, 1.09], [10.166, 6.918, 3.463], [3.871, 6.027, 1.815], [5.264, 5.2, 4.232], [4.54, 8.393, 3.122]], "Si": [[2.583, 7.07, 6.774], [5.8, 2.756, 0.375], [7.281, 5.935, 7.737], [8.371, 9.255, 9.422], [1.354, 0.366, 1.959], [1.864, 5.706, 10.089], [7.353, 0.817, 1.624], [0.561, 3.623, 4.856]]}}, "run_times": ["a learned potential's quench at 7 K/ps in LAMMPS, 4 melts to a run, 4 runs (397 to 400 atoms): 3,449 to 3,526 s each on 4 vCPUs (AMD EPYC).", "a learned potential's quench of 6 small cells in LAMMPS (78 atoms): 199 s on 4 vCPUs (AMD EPYC).", "r²SCAN relaxation, 6 runs (78 to 83 atoms): 19 to 74 s each on 16 vCPUs (AMD EPYC, Intel Xeon).", "r²SCAN single point, 6 runs (78 to 83 atoms): 6 to 15 s each on 16 vCPUs (AMD EPYC, Intel Xeon).", "HSE06 single point, 6 runs (78 to 83 atoms): 12 to 37 s each on 16 vCPUs (AMD EPYC, Intel Xeon)."]}